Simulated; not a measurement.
{"formula": "InGeF5", "space_group": "Immm", "property": "effective masses", "method": {"name": "r²SCAN without spin–orbit coupling or phonons, as the bare bands' conductivity masses, averaged over each edge's carriers at 300 K", "program": "The DFT code and BoltzTraP2 26.3.1", "known_error": "In our tests against HSE06 with spin–orbit coupling, r²SCAN's mean masses were 8% off for the electrons of 12 semiconductors and 13% off for the holes of nine, which were mostly too light."}, "notes": ["The layers lie in the ac plane.", "A carrier's mass is the harmonic mean over directions.", "The distance to the next band is the least at one k-point, among the states within 0.1 eV of the edge.", "Coordinates of k are in the reciprocal axes of the conventional cell.", "The remaining notes are on the crystal's structure and ground state.", "The gap of a halide in r²SCAN is typically 25 to 35% too narrow, by our tests."], "structure": {"cell": {"a": 4.098, "b": 6.768, "c": 8.292}, "sites": [["In", "2a", 0, 0, 0], ["Ge", "2c", 0.5, 0.5, 0], ["F", "2b", 0, 0.5, 0.5], ["F", "4g", 0, 0.307, 0], ["F", "4i", 0, 0, 0.2502]], "relaxed_in": "r²SCAN", "starting_structure": "a guess, made by putting other elements into a known structure and scaling its cell"}, "values": {"electron_mass_mₑ": 0.83, "electron_masses_by_direction_mₑ": {"along a": 0.6, "along b": 0.73, "along c": 1.7}, "electron_mass_within_layers_mₑ": 0.89, "electron_density_of_states_mass_mₑ": 1.4, "effective_density_of_conduction_states_at_300_K_per_cm3": 4.1e+19, "conduction_bottom_at": "zone-boundary point k = (0, 0.5, 0.5)", "distance_to_the_next_conduction_band_eV": 1.78, "hole_mass_mₑ": 1.5, "hole_masses_by_direction_mₑ": {"along a": 0.84, "along c": 1.4, "along b": 9.3}, "hole_mass_within_layers_mₑ": 1.0, "hole_density_of_states_mass_mₑ": 3.2, "effective_density_of_valence_states_at_300_K_per_cm3": 1.4e+20, "valence_top_at": "zone-boundary point k = (0.5, 0.5, 0)", "distance_to_the_next_valence_band_eV": 2.35}, "ground_state": {"method": "r²SCAN", "program": "dft", "energy_above_hull_meV_per_atom": 145, "magnetic_order": "none"}, "run_times": {"this_property": ["r²SCAN single point with band energies, 3 runs (7 atoms, 96 k-points): from 12 s (bands at 98 k-points) to 19 s (bands at 281 k-points) on 4 vCPUs (AMD EPYC), summing to 45 s.", "r²SCAN single point with band energies, 2 runs (7 atoms, 96 k-points, bands at 320 k-points): 8 s each on 16 vCPUs (AMD EPYC).", "BoltzTraP2, band interpolation and Boltzmann transport (7 atoms, 2 bands, 594 irreducible k-points): 13 s on 4 vCPUs (AMD EPYC).", "Together these used 8.1 vCPU-minutes."]}}